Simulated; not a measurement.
{"formula": "BaBe2Ge2O7", "space_group": "Pmn2_1", "property": "orbital make-up of the electronic states", "method": {"name": "r²SCAN, with Löwdin's projections of the states", "program": "our DFT code", "known_error": "In our tests on 61 crystals, our DFT code and VASP agreed within 0.05 eV on a centre and 1 point on a share nine times in ten, but another choice of orbitals often changes a share by 10 to 60% of itself, and typically moves a centre by 0.1 eV, or by 0.3 for an early metal's d and 0.7 for a metal's p."}, "notes": ["Our DFT code projects the states on free atoms' orbitals, made orthogonal by Löwdin's method, and our own script averages over energy, so counts and shares are approximate.", "A shell's centre is the mean energy of the middle 80% of its filled states, over all its element's atoms, and its marks are the means around their 10% and 90% points. Its count includes its share of the bonds, so a formally empty shell has one too.", "What a shell has below the lowest energy that is counted, as in the 2s bands of N, O and F, is left out, so its count can be short.", "Energies are from the valence-band top, and states are counted down to −12 eV, or −17 for Ba 5p and Ge 4s. A shell may have gaps between its marks, so its centre is a mean and needn't be a level. Weight in a distant band can pull a mark far out, and the centre too.", "The shares of the highest filled and the lowest empty state are means over any states that are degenerate with them. Those within 0.3 eV can differ, since a flatter band nearby can outweigh that state.", "The empty d shell of Ba is projected on for the shares, and not for the counts.", "The d shell of Ba is wide enough to take in part of the neighbours' states, so its weight in the filled states can be too high.", "These states are calculated without spin–orbit coupling, which would split Ba 5p.", "The remaining notes are on the crystal's structure and ground state.", "The gap in r²SCAN is typically 20 to 30% too narrow, by our tests."], "caution": "Some of these results are doubtful; see the notes after them.", "values": {"filled_shells": {"Ba 5p": {"electrons_per_atom": 5.9, "centre_eV": -10.05, "lower_mark_eV": -10.1, "upper_mark_eV": -9.5}, "Ge 4s": {"electrons_per_atom": 0.6, "centre_eV": -6.75, "lower_mark_eV": -7.5, "upper_mark_eV": -4.7}, "Ge 4p": {"electrons_per_atom": 1.0, "centre_eV": -3.75, "lower_mark_eV": -5.4, "upper_mark_eV": -1.7}, "O 2p": {"electrons_per_atom": 5.1, "centre_eV": -2.07, "lower_mark_eV": -5.2, "upper_mark_eV": -0.3}}, "shares_within_0.3_eV_of_the_valence_band_top_percent": {"O 2p": 96, "Ba 5d": 1, "the rest": 2}, "shares_within_0.3_eV_of_the_conduction_band_bottom_percent": {"Ge 4s": 22, "O 2p": 16, "Ge 4p": 1, "the rest": 60}, "shares_of_the_highest_filled_state_percent": {"O 2p": 97, "Ba 5d": 1, "the rest": 2}, "shares_of_the_lowest_empty_state_percent": {"Ge 4s": 21, "O 2p": 13, "Ge 4p": 1, "the rest": 64}}, "structure": {"cell": {"a": 11.877, "b": 5.061, "c": 4.728}, "sites": [["Ba", "2a", 0, 0.1841, 0], ["Be", "4b", 0.2495, 0.1652, 0.486], ["Ge", "4b", 0.1324, 0.6669, 0.4733], ["O", "2a", 0, 0.7961, 0.5852], ["O", "4b", 0.1361, 0.3325, 0.5512], ["O", "4b", 0.1359, 0.7153, 0.1094], ["O", "4b", 0.2334, 0.8707, 0.6377]], "relaxed_in": "r²SCAN", "starting_structure": "a guess, made by putting other elements into another crystal's structure, and relaxing or resizing it with learned potentials"}, "ground_state": {"method": "r²SCAN", "program": "our DFT code", "energy_above_hull_meV_per_atom": 0, "magnetic_order": "none"}, "notes_on_the_results": {"notes": ["The highest energy at which Ba 5p holds most of the states is −9.96 eV, and the next band begins 2.35 eV above that.", "The rest of the states lies in shells that aren't named, such as most elements' outer s, or in no orbital, as between the atoms. At the conduction-band bottom it is so large that the named shells are a poor description. Most metals' empty p shells aren't projected on, so their neighbours' counts and shares take in part of that weight."]}, "run_times": {"this_property": ["Our DFT code, r²SCAN single point with density of states, 2 runs (24 atoms, 90 k-points, 660-point k-mesh for the density of states): 40 to 71 s each on 16 vCPUs.", "Of these, the runs added for the analysis of the shells (methods run: r²SCAN) used 11 vCPU-minutes.", "Of these, the runs added for the analysis of the band edges (methods run: r²SCAN) used 19 vCPU-minutes.", "A calculation may also rest on runs that weren't added for it."]}}